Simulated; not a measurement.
{"material": "P6₃/mmc MoS₂(0001) on P4₂/mnm SnO₂(101)", "family": "junctions of semiconductors and insulators", "design": {"substrate": "SnO2", "film": "MoS2", "fit": 1}, "method": "One abrupt interface between two stoichiometric slabs in vacuum, at 0 K, with the film strained to the substrate. Indices are on the axes of each space group's standard setting. Each crystal was relaxed beforehand in r²SCAN+rVV10 in VASP. The learned potential PET-MAD ranked its faces and endings, and with D3 chose the arrangement, and but for magnetic metals and some other magnets set the film's thinning and inner displacements and each slab's far face, which DFT holds as they are. r²SCAN+rVV10 in our DFT code (PAW, 480 eV, dipole correction) relaxed up to 6 Å on each side of the interface, and the same atoms of each slab alone, for up to three pairs of endings. The values are those of the pair with the highest work of separation less the cost of its two cuts, which is the potential's less what the bare slabs gain in DFT. Band edges are those of the unstrained bulk crystals in HSE06, plus any spin–orbit shift from r²SCAN in VASP, lined up by the atoms' potentials in each slab's middle, and followed to the interface along any field there.", "check_against_measurements": {"summary": "The valence offsets were compared with published measurements on 103 pairs, whatever face was measured, and the conduction offsets on 40, many of them derived from measured gaps. They were 0.91 and 0.93 eV off (root mean square). Half of the valence offsets were within 0.38 eV, but 19 missed by over 1 eV, and the worst by 3.9 eV. Sorted afterwards, those with a face that is said to be made neutral by a partly filled plane, or with a warning of a field, did no better than predicting no change, and those with a gap of over 6 eV were about 1.2 eV off. The work and the dipole are unchecked. About a fifth of the library was added after this comparison: most of its magnets, ordered alloys and semimetals, every crystal of over 24 atoms, and those with Pr, Nd or a noble gas.", "properties": {"valence offset": {"bar": "missed, with a mean error in a change of 0.92 eV, against a bar of 0.35 and 1.76 for predicting no change", "least_change_taken_as_resolved": "0.95 eV"}, "conduction offset": {"bar": "missed, with a mean error in a change of 0.70 eV, against a bar of 0.35 and 1.42 for predicting no change", "least_change_taken_as_resolved": "0.95 eV"}}}, "warnings": ["Nothing tests how far the two crystals would react in time, or whether this interface could be grown. Other faces, endings or oxygen contents can give very different values."], "caution": "Some of these results are doubtful; see the notes after them.", "substrate": {"formula": "SnO2", "space_group": "P4_2/mnm", "lattice_lengths_A": [4.752, 4.752, 3.205], "face": "(101)", "cells_in_the_ending": 1, "outer_planes_before_relaxing": "O₂, Sn₂ at 0.8 Å, O₂ at 1.6 Å, O₂ at 2.7 Å", "on_the_relaxed_bare_face": "each element's outermost atom lies at a depth of 0.0 Å for O and 0.9 Å for Sn", "hse06_gap_eV": 2.85, "r2scan_rvv10_gap_without_spin_orbit_coupling_eV": 1.75, "spin_orbit_coupling_included": true, "bare_ionisation_energy_eV": 8.71, "bare_electron_affinity_eV": 5.85}, "film": {"formula": "MoS2", "space_group": "P6_3/mmc", "lattice_lengths_A": [3.175, 3.175, 12.402], "face": "(0001)", "cells_in_the_ending": 1, "outer_planes_before_relaxing": "S, Mo at 1.6 Å", "on_the_relaxed_bare_face": "each element's outermost atom lies at a depth of 0.0 Å for S and 1.5 Å for Mo", "note": "The lattice lengths are the unstrained crystal's, and the bare levels the strained film's.", "hse06_gap_eV": 1.45, "r2scan_rvv10_gap_without_spin_orbit_coupling_eV": 1.01, "spin_orbit_coupling_included": true, "bare_ionisation_energy_eV": 5.82, "bare_electron_affinity_eV": 4.38}, "fit": "6 cells of MoS₂(0001) on 2 of SnO₂(101), with [1-100] along [10-1], in 54.5 Å² and 156 atoms; the film is strained by +4.2% and −0.2% in the plane and −0.5% along its normal", "values": {"valence_offset_eV": 2.31, "conduction_offset_eV": 0.91, "work_of_separation_J_per_m2": 0.45, "shortest_distance_across_A": 2.88, "interface_dipole_eV": -0.57, "alignment": "staggered (type II), with the lower conduction edge in SnO₂ and the higher valence edge in MoS₂"}, "standard_errors": {}, "definitions": {"valence_offset_eV": "The film's valence edge less the substrate's.", "conduction_offset_eV": "The film's conduction edge less the substrate's.", "work_of_separation_J_per_m2": "The energy to part the interface into two relaxed slabs, with the film still strained.", "shortest_distance_across_A": "The shortest distance between an atom of the substrate and one of the film.", "interface_dipole_eV": "How far joining raises the film's levels against the substrate's, from where a common vacuum level puts them."}, "search": ["the learned potential PET-MAD, with D3's dispersion, relaxed 32 placings, and has a work of separation of 0.50 J/m² for this one", "SnO₂ ends, before relaxing and in one cell of its face, in O₂, Sn₂ at 0.8 Å, O₂ at 1.6 Å, O₂ at 2.7 Å", "MoS₂ ends, before relaxing and in one cell of its face, in S, Mo at 1.6 Å"], "other_endings": [], "bonding": "shortest distance across 2.88 Å (S–O, the film's atom first); contacts within 1.17 times their covalent radii and 0.7 Å of both atoms' shortest: none", "structure": {"cell_A": [[0.0, 5.732, 0.0], [-9.504, 0.0, 0.0], [0.0, 0.0, 56.0]], "symbols": "O O Sn Sn O O O O Sn Sn O O O O Sn Sn O O O O Sn Sn O O O O Sn Sn O O O O Sn Sn O O O O Sn Sn O O O O Sn Sn O O O O Sn Sn O O O O Sn Sn O O O O Sn Sn O O O O Sn Sn O O O O Sn Sn O O O O Sn Sn O O S Mo S S Mo S S Mo S S Mo S S Mo S S Mo S S Mo S S Mo S S Mo S S Mo S S Mo S S Mo S S Mo S S Mo S S Mo S S Mo S S Mo S S Mo S S Mo S S Mo S S Mo S S Mo S S Mo S S Mo S", "substrate_atoms": 84, "positions_from_the_learned_potential_A": [[-3.26, 3.85, 7.23], [-3.88, 0.99, 7.23], [-4.57, 5.09, 8.11], [-2.56, 2.23, 8.11], [-1.47, 0.51, 8.8], [-0.91, 3.38, 8.81], [-3.3, 2.03, 9.99], [-3.83, 4.89, 9.99], [-4.78, 3.22, 10.71], [-2.34, 0.36, 10.71], [-1.45, 4.43, 11.53], [-0.93, 1.57, 11.53], [-3.3, 0.23, 12.56], [-3.83, 3.1, 12.56], [-4.75, 1.44, 13.37], [-2.38, 4.3, 13.37], [-1.45, 2.64, 14.19], [-0.92, 5.51, 14.19], [-3.3, 4.17, 15.22], [-3.83, 1.31, 15.22], [-4.75, 5.38, 16.03], [-2.38, 2.51, 16.03], [-1.45, 0.85, 16.84], [-0.92, 3.71, 16.84], [-3.3, 2.38, 17.88], [-3.83, 5.25, 17.88], [-4.75, 3.58, 18.69], [-2.38, 0.72, 18.69], [-1.45, 4.79, 19.5], [-0.92, 1.92, 19.5], [-3.29, 0.59, 20.54], [-3.83, 3.45, 20.54], [-4.72, 1.79, 21.34], [-2.4, 4.66, 21.34], [-1.45, 2.99, 22.09], [-0.92, 0.12, 22.09], [-3.29, 4.5, 23.26], [-3.84, 1.63, 23.26], [-4.93, 5.64, 23.94], [-2.22, 2.78, 23.95], [-1.45, 1.19, 24.84], [-0.92, 4.05, 24.83], [-8.01, 3.85, 7.23], [-8.63, 0.99, 7.23], [-9.32, 5.09, 8.11], [-7.31, 2.23, 8.11], [-6.22, 0.51, 8.8], [-5.66, 3.38, 8.81], [-8.05, 2.03, 9.99], [-8.58, 4.89, 9.99], [-0.03, 3.22, 10.71], [-7.1, 0.36, 10.71], [-6.2, 4.43, 11.53], [-5.68, 1.57, 11.53], [-8.05, 0.23, 12.56], [-8.58, 3.1, 12.56], [0.0, 1.44, 13.37], [-7.13, 4.3, 13.37], [-6.2, 2.64, 14.19], [-5.68, 5.51, 14.19], [-8.05, 4.17, 15.22], [-8.58, 1.31, 15.22], [0.0, 5.38, 16.03], [-7.13, 2.51, 16.03], [-6.2, 0.85, 16.84], [-5.68, 3.71, 16.84], [-8.05, 2.38, 17.88], [-8.58, 5.25, 17.88], [0.0, 3.58, 18.69], [-7.13, 0.72, 18.69], [-6.2, 4.79, 19.5], [-5.68, 1.92, 19.5], [-8.05, 0.59, 20.54], [-8.59, 3.46, 20.54], [-9.48, 1.79, 21.34], [-7.16, 4.66, 21.34], [-6.2, 2.99, 22.08], [-5.68, 0.13, 22.08], [-8.03, 4.5, 23.26], [-8.59, 1.63, 23.26], [-0.16, 5.65, 23.95], [-6.95, 2.77, 23.94], [-6.23, 1.15, 24.84], [-5.65, 4.02, 24.84], [-6.76, 0.86, 48.77], [-5.18, 1.82, 47.23], [-6.76, 0.86, 45.69], [-5.18, 1.83, 42.64], [-6.76, 0.86, 41.1], [-5.18, 1.83, 39.56], [-6.76, 0.86, 36.47], [-5.18, 1.83, 34.93], [-6.76, 0.86, 33.39], [-5.19, 5.6, 30.39], [-6.77, 4.63, 28.85], [-5.17, 5.6, 27.33], [-0.42, 0.86, 48.77], [-8.34, 1.82, 47.23], [-0.42, 0.86, 45.69], [-8.34, 1.83, 42.64], [-0.42, 0.86, 41.1], [-8.34, 1.83, 39.56], [-0.42, 0.86, 36.47], [-8.34, 1.83, 34.93], [-0.42, 0.86, 33.39], [-8.35, 5.59, 30.4], [-0.44, 4.62, 28.87], [-8.37, 5.59, 27.31], [-8.34, 3.72, 48.77], [-6.76, 4.69, 47.23], [-8.34, 3.72, 45.69], [-6.76, 4.69, 42.64], [-8.34, 3.73, 41.1], [-6.76, 4.69, 39.56], [-8.34, 3.72, 36.47], [-6.76, 4.69, 34.93], [-8.34, 3.72, 33.39], [-6.76, 2.74, 30.39], [-8.36, 1.76, 28.87], [-6.79, 2.73, 27.33], [-3.59, 0.86, 48.77], [-2.01, 1.82, 47.23], [-3.59, 0.86, 45.69], [-2.01, 1.83, 42.64], [-3.59, 0.86, 41.1], [-2.01, 1.83, 39.56], [-3.59, 0.86, 36.47], [-2.01, 1.83, 34.93], [-3.59, 0.86, 33.39], [-2.02, 5.59, 30.41], [-3.6, 4.62, 28.87], [-2.02, 5.58, 27.34], [-2.01, 3.72, 48.77], [-0.42, 4.69, 47.23], [-2.01, 3.72, 45.69], [-0.42, 4.69, 42.64], [-2.01, 3.73, 41.1], [-0.42, 4.69, 39.56], [-2.01, 3.72, 36.47], [-0.42, 4.69, 34.93], [-2.01, 3.72, 33.39], [-0.43, 2.72, 30.41], [-2.01, 1.75, 28.87], [-0.43, 2.72, 27.34], [-5.18, 3.72, 48.77], [-3.59, 4.69, 47.23], [-5.18, 3.72, 45.69], [-3.59, 4.69, 42.64], [-5.18, 3.73, 41.1], [-3.59, 4.69, 39.56], [-5.18, 3.72, 36.47], [-3.59, 4.69, 34.93], [-5.18, 3.72, 33.39], [-3.61, 2.72, 30.4], [-5.18, 1.77, 28.85], [-3.59, 2.73, 27.31]], "relaxed_positions_A": [[-3.26, 3.85, 7.23], [-3.88, 0.99, 7.23], [-4.57, 5.09, 8.11], [-2.56, 2.23, 8.11], [-1.47, 0.51, 8.8], [-0.91, 3.38, 8.81], [-3.3, 2.03, 9.99], [-3.83, 4.89, 9.99], [-4.78, 3.22, 10.71], [-2.34, 0.36, 10.71], [-1.45, 4.43, 11.53], [-0.93, 1.57, 11.53], [-3.3, 0.23, 12.56], [-3.83, 3.1, 12.56], [-4.75, 1.44, 13.37], [-2.38, 4.3, 13.37], [-1.45, 2.64, 14.19], [-0.92, 5.51, 14.19], [-3.3, 4.17, 15.22], [-3.83, 1.31, 15.22], [-4.75, 5.38, 16.03], [-2.38, 2.51, 16.03], [-1.45, 0.85, 16.84], [-0.92, 3.71, 16.84], [-3.3, 2.38, 17.88], [-3.83, 5.25, 17.88], [-4.75, 3.58, 18.69], [-2.38, 0.72, 18.69], [-1.45, 4.79, 19.5], [-0.92, 1.92, 19.5], [-3.29, 0.59, 20.53], [-3.83, 3.46, 20.53], [-4.72, 1.8, 21.34], [-2.4, 4.66, 21.34], [-1.46, 2.99, 22.09], [-0.92, 0.12, 22.09], [-3.29, 4.51, 23.25], [-3.85, 1.64, 23.26], [-4.92, 5.65, 23.95], [-2.23, 2.8, 23.95], [-1.47, 1.19, 24.81], [-0.91, 4.06, 24.8], [-8.01, 3.85, 7.23], [-8.63, 0.99, 7.23], [-9.32, 5.09, 8.11], [-7.31, 2.23, 8.11], [-6.22, 0.51, 8.8], [-5.66, 3.38, 8.81], [-8.05, 2.03, 9.99], [-8.58, 4.89, 9.99], [-0.03, 3.22, 10.71], [-7.1, 0.36, 10.71], [-6.2, 4.43, 11.53], [-5.68, 1.57, 11.53], [-8.05, 0.23, 12.56], [-8.58, 3.1, 12.56], [0.0, 1.44, 13.37], [-7.13, 4.3, 13.37], [-6.2, 2.64, 14.19], [-5.68, 5.51, 14.19], [-8.05, 4.17, 15.22], [-8.58, 1.31, 15.22], [0.0, 5.38, 16.03], [-7.13, 2.51, 16.03], [-6.2, 0.85, 16.84], [-5.68, 3.71, 16.84], [-8.05, 2.38, 17.88], [-8.58, 5.25, 17.88], [0.0, 3.58, 18.69], [-7.13, 0.72, 18.69], [-6.2, 4.79, 19.5], [-5.68, 1.92, 19.5], [-8.05, 0.59, 20.53], [-8.59, 3.46, 20.53], [-9.48, 1.8, 21.34], [-7.16, 4.66, 21.34], [-6.21, 2.99, 22.08], [-5.67, 0.12, 22.08], [-8.03, 4.51, 23.26], [-8.59, 1.65, 23.25], [-0.15, 5.67, 23.96], [-6.96, 2.79, 23.95], [-6.25, 1.15, 24.8], [-5.63, 4.02, 24.81], [-6.77, 0.89, 48.83], [-5.18, 1.86, 47.29], [-6.77, 0.89, 45.75], [-5.18, 1.86, 42.7], [-6.77, 0.89, 41.16], [-5.18, 1.86, 39.62], [-6.77, 0.89, 36.53], [-5.18, 1.86, 34.99], [-6.77, 0.89, 33.45], [-5.19, 5.61, 30.33], [-6.77, 4.64, 28.79], [-5.16, 5.6, 27.28], [-0.43, 0.89, 48.83], [-8.35, 1.86, 47.29], [-0.43, 0.89, 45.75], [-8.35, 1.86, 42.7], [-0.43, 0.89, 41.16], [-8.35, 1.86, 39.62], [-0.43, 0.89, 36.53], [-8.35, 1.86, 34.99], [-0.43, 0.89, 33.45], [-8.34, 5.59, 30.34], [-0.44, 4.62, 28.83], [-8.38, 5.6, 27.26], [-8.35, 3.76, 48.83], [-6.77, 4.72, 47.29], [-8.35, 3.76, 45.75], [-6.77, 4.73, 42.7], [-8.35, 3.76, 41.16], [-6.77, 4.73, 39.62], [-8.35, 3.76, 36.53], [-6.77, 4.73, 34.99], [-8.35, 3.76, 33.45], [-6.76, 2.74, 30.33], [-8.36, 1.76, 28.82], [-6.79, 2.74, 27.28], [-3.6, 0.89, 48.83], [-2.02, 1.86, 47.29], [-3.6, 0.89, 45.75], [-2.02, 1.86, 42.7], [-3.6, 0.89, 41.16], [-2.02, 1.86, 39.62], [-3.6, 0.89, 36.53], [-2.02, 1.86, 34.99], [-3.6, 0.89, 33.45], [-2.02, 5.59, 30.37], [-3.59, 4.62, 28.82], [-2.02, 5.59, 27.31], [-2.02, 3.76, 48.83], [-0.43, 4.72, 47.29], [-2.02, 3.76, 45.75], [-0.43, 4.73, 42.7], [-2.02, 3.76, 41.16], [-0.43, 4.73, 39.62], [-2.02, 3.76, 36.53], [-0.43, 4.73, 34.99], [-2.02, 3.76, 33.45], [-0.43, 2.72, 30.37], [-2.01, 1.75, 28.83], [-0.43, 2.72, 27.31], [-5.18, 3.76, 48.83], [-3.6, 4.72, 47.29], [-5.19, 3.76, 45.75], [-3.6, 4.73, 42.7], [-5.18, 3.76, 41.16], [-3.6, 4.73, 39.62], [-5.18, 3.76, 36.53], [-3.6, 4.73, 34.99], [-5.18, 3.76, 33.45], [-3.61, 2.72, 30.34], [-5.18, 1.77, 28.79], [-3.57, 2.73, 27.26]], "largest_force_eV_per_A": 0.027}, "notes_on_the_results": {"warnings": ["The joined cell has rearranged, moving an atom of S in MoS₂ by 2.0 Å, and another search could end elsewhere.", "Alone, the slab of MoS₂ has rearranged, moving an atom of S by 1.8 Å, much as in the joined cell. Its bare levels are that slab's, and the work is measured against it."]}, "run_times": ["structure search with the learned potential PET-MAD and D3 (156 atoms): 280 s on 16 vCPUs (AMD EPYC).", "r²SCAN+rVV10 potentials and edges of a bulk crystal in our DFT code, 2 runs (6 atoms): 5 to 6 s each on 16 vCPUs (Intel Xeon).", "HSE06 band edges of a bulk crystal in our DFT code, 2 runs (6 atoms): 5 to 6 s each on 16 vCPUs (AMD EPYC).", "r²SCAN+rVV10 relaxation of a slab in our DFT code, 3 runs (72 to 156 atoms): 54 to 379 s each on 16 vCPUs (AMD EPYC).", "r²SCAN+rVV10 single point of a slab in our DFT code, 3 runs (72 to 156 atoms): 28 to 124 s each on 16 vCPUs (AMD EPYC)."]}